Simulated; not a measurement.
{"formula": "ScPtAl4Ge2", "space_group": "R-3m", "property": "orbital make-up of the electronic states", "method": {"name": "r²SCAN, with Löwdin's projections of the states", "program": "our DFT code", "known_error": "In our tests on 61 crystals, our DFT code and VASP agreed within 0.05 eV on a centre and 1 point on a share nine times in ten, but another choice of orbitals often changes a share by 10 to 60% of itself, and typically moves a centre by 0.1 eV, or by 0.3 for an early metal's d and 0.7 for a metal's p."}, "notes": ["Our DFT code projects the states on free atoms' orbitals, made orthogonal by Löwdin's method, and our own script averages over energy, so counts and shares are approximate.", "A shell's centre is the mean energy of the middle 80% of its filled states, over all its element's atoms, and its marks are the means around their 10% and 90% points. Its count includes its share of the bonds, so a formally empty shell has one too.", "Energies are from the Fermi level, and states are counted down to −12 eV, or −17 for Sc 3d, Al 3p, Ge 4s and Ge 4p. A shell may have gaps between its marks, so its centre is a mean and needn't be a level. Weight in a distant band can pull a mark far out, and the centre too.", "Densities of states are of both spins, and are converged to about 5%, except beside narrow peaks and in dips. Those at the Fermi level are averaged over about 0.1 eV, so beside a steep edge they take in its tail.", "The rest of the states lies in shells that aren't named, such as most elements' outer s, or in no orbital, as between the atoms. Most metals' empty p shells aren't projected on, so their neighbours' counts and shares take in part of that weight.", "The d shell of Sc is wide enough to take in part of the neighbours' states, so its weight in the filled states and at the Fermi level can be too high.", "These states are calculated without spin–orbit coupling, which would split Pt 5d."], "structure": {"cell": {"a": 4.114, "c": 30.373}, "sites": [["Sc", "3a", 0, 0, 0], ["Pt", "3b", 0, 0, 0.5], ["Al", "6c", 0, 0, 0.1929], ["Al", "6c", 0, 0, 0.4171], ["Ge", "6c", 0, 0, 0.2818]], "relaxed_in": "r²SCAN", "starting_structure": "a guess, made by putting other elements into another crystal's structure, and relaxing or resizing it with learned potentials"}, "values": {"filled_shells": {"Sc 3d": {"electrons_per_atom": 1.7, "centre_eV": -2.45, "lower_mark_eV": -6.7, "upper_mark_eV": -0.7}, "Pt 5d": {"electrons_per_atom": 9.0, "centre_eV": -4.92, "lower_mark_eV": -6.3, "upper_mark_eV": -3.1}, "Al 3p": {"electrons_per_atom": 2.0, "centre_eV": -4.39, "lower_mark_eV": -9.5, "upper_mark_eV": -1.0}, "Ge 4s": {"electrons_per_atom": 1.3, "centre_eV": -9.09, "lower_mark_eV": -10.8, "upper_mark_eV": -4.8}, "Ge 4p": {"electrons_per_atom": 3.3, "centre_eV": -3.13, "lower_mark_eV": -6.1, "upper_mark_eV": -1.1}}, "states_at_the_fermi_level_per_eV_per_atom": 0.21, "mean_states_per_eV_per_atom_in_ranges_from_the_fermi_level": {"−1.5 to 0 eV": 0.28, "−0.3 to 0 eV": 0.17, "0 to 0.3 eV": 0.22, "0 to 1.5 eV": 0.35}, "shares_at_the_fermi_level_percent": {"Al 3p": 35, "Sc 3d": 26, "Ge 4p": 16, "Pt 5d": 5, "Ge 4s": 1, "the rest": 17}, "states_at_the_fermi_level_per_eV_per_atom_of_its_element": {"Sc 3d": 0.43, "Pt 5d": 0.082, "Al 3p": 0.15, "Ge 4s": 0.01, "Ge 4p": 0.13}}, "ground_state": {"method": "r²SCAN", "program": "our DFT code", "energy_above_hull_meV_per_atom": 0, "magnetic_order": "none"}, "notes_on_the_results": {"notes": ["Within 1.5 eV of the Fermi level the density of states, per eV and atom and averaged over about 0.1 eV, is highest (0.86) at the upper end of that range. Within 1.5 eV of the Fermi level it is lowest (0.16) at −0.20 eV."]}, "run_times": {"this_property": ["Our DFT code, r²SCAN single point with density of states (8 atoms, 10×10×10 k-mesh, 19×19×19 k-mesh for the density of states): 28 s on 16 vCPUs (AMD EPYC)."]}}